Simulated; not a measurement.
{"formula": "Ba2Cu2RhF12", "space_group": "P-1", "property": "infrared spectrum", "method": {"name": "PBEsol+U (U = 7 eV on Cu), from the harmonic vibrations at Γ and the Born charges", "program": "dft", "known_error": "In our tests of r²SCAN on 200 measured infrared and Raman lines of 41 crystals, half of the frequencies were within 1.6% and nine in ten within 7%, soft ones worst, but no intensity was compared with a measurement; none of those tests was on a magnet or was in PBEsol+U."}, "notes": ["By symmetry, the optical modes are 24Ag, seen in Raman spectra alone; and 24Au, seen in infrared spectra alone.", "Only a few kinds of bond are examined in naming a mode's motion, so it may also stretch others.", "The lines are at their harmonic, transverse frequencies. Stability away from Γ wasn't calculated. Intensities are areas, averaged over directions and for a mole of the formula as it's written. A relative one has the largest as 100, and is null where symmetry forbids the line. Only the main shares of the kinetic energy are given.", "The remaining notes are on the crystal's structure and ground state.", "r²SCAN can choose the wrong magnetic order, or give one to a crystal that really has none."], "caution": "Some of these results are doubtful; see the notes after them.", "values": {"infrared_active_lines": 24, "strongest_line_cm-1": null}, "structure": {"cell": {"a": 5.308, "b": 6.963, "c": 7.336, "alpha": 64.92, "beta": 70.32, "gamma": 73.11}, "sites": [["Ba", "2i", 0.2123, 0.2952, 0.274], ["Cu", "2i", 0.448, 0.7192, 0.3342], ["Rh", "1a", 0, 0, 0], ["F", "2i", 0.0358, 0.7134, 1.0029], ["F", "2i", 0.0955, 0.8914, 0.2676], ["F", "2i", 0.2419, 0.4608, 0.5518], ["F", "2i", 0.3336, 0.8421, 0.5375], ["F", "2i", 0.3767, 1.0098, 0.852], ["F", "2i", 0.4771, 0.4026, 0.8631]], "relaxed_in": "r²SCAN", "starting_structure": "a guess, made by putting other elements into another crystal's structure, and relaxing or resizing it with learned potentials"}, "ground_state": {"method": "r²SCAN", "program": "dft", "energy_above_hull_meV_per_atom": 0, "magnetic_order": "antiferromagnetic", "kind_of_order_is_decided_in_this_method": false}, "notes_on_the_results": {"notes": ["In r²SCAN the gap is under 0.3 eV, so the crystal was relaxed again in PBEsol+U, with a U of 7 eV on Cu. These results are for that crystal, and the structure that is given is the one from which it began. The new cell is 1.0% larger, and its gap on the k-mesh is 0.14 eV. In PBEsol+U the least direct gap is only 0.16 eV, under our limit of 0.3 eV, below which the response to a field may not be converged. So the spectrum's numbers are only as calculated, and none but the number of lines counts as a value.", "The second strongest line, at 592 cm⁻¹, is 82% as strong as the strongest, so a small error could make them change places.", "The Born charges, as means over directions and each element's atoms, are 2.87 for Ba, 2.09 for Cu, 3.32 for Rh and −1.10 for F. A line's dipole needn't follow from the mean Born charges, since their principal values run from 2.39 to 4.30 for Rh and from −2.12 to −0.34 for F.", "The highest longitudinal wave lies at 621 cm⁻¹.", "The remaining notes are on the crystal's structure and ground state.", "The magnetic order is undecided, since the lowest states are too close to rank with confidence.", "A non-collinear magnetic order, of which none was calculated, is likely to be lower.", "Without a U, the gap in r²SCAN of a compound with moments on an open d shell can be several times too narrow."]}, "run_times": {"this_property": ["PBEsol+U single point, 4 runs (34 atoms, spin-polarised): from 13 s (20 k-points) to 51 s (84 k-points) on 16 vCPUs (Intel Xeon), summing to 2.2 min.", "PBEsol+U search for the lowest filling of the orbitals (34 atoms, 6 k-points, spin-polarised, light settings): 1.8 min on 4 vCPUs (Intel Xeon).", "PBEsol+U relaxation (34 atoms, 48 k-points, spin-polarised, 8 steps): 43 s on 16 vCPUs (Intel Xeon).", "PBEsol+U single point with band energies, 2 runs (34 atoms, 84 k-points, spin-polarised): 57 s (bands at 67 k-points) and 87 s (bands at 154 k-points) on 16 vCPUs (Intel Xeon).", "PBEsol+U DFPT Γ-point phonons, permittivity and Born charges with their ground state (34 atoms, 84 k-points, further k-points of its own for the field's response, spin-polarised): 37 min on 16 vCPUs (Intel Xeon).", "Together these used 12 vCPU-hours."]}}